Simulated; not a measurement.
{"material": "P3₁21 Te(10-10) on P6₃/mmc BN(0001)", "family": "junctions of semiconductors and insulators", "design": {"substrate": "BN", "film": "Te", "fit": 1}, "method": "One abrupt interface between two stoichiometric slabs in vacuum, at 0 K, with the film strained to the substrate. Indices are on the axes of each space group's standard setting. Each crystal was relaxed beforehand in r²SCAN+rVV10 in VASP. The learned potential PET-MAD ranked its faces and endings, and with D3 chose the arrangement, and but for magnetic metals and some other magnets set the film's thinning and inner displacements and each slab's far face, which DFT holds as they are. r²SCAN+rVV10 in our DFT code (PAW, 480 eV, dipole correction) relaxed up to 6 Å on each side of the interface, and the same atoms of each slab alone, for up to three pairs of endings. The values are those of the pair with the highest work of separation less the cost of its two cuts, which is the potential's less what the bare slabs gain in DFT. Band edges are those of the unstrained bulk crystals in HSE06, plus any spin–orbit shift from r²SCAN in VASP, lined up by the atoms' potentials in each slab's middle, and followed to the interface along any field there.", "check_against_measurements": {"summary": "The valence offsets were compared with published measurements on 103 pairs, whatever face was measured, and the conduction offsets on 40, many of them derived from measured gaps. They were 0.91 and 0.93 eV off (root mean square). Half of the valence offsets were within 0.38 eV, but 19 missed by over 1 eV, and the worst by 3.9 eV. Sorted afterwards, those with a face that is said to be made neutral by a partly filled plane, or with a warning of a field, did no better than predicting no change, and those with a gap of over 6 eV were about 1.2 eV off. The work and the dipole are unchecked. About a fifth of the library was added after this comparison: most of its magnets, ordered alloys and semimetals, every crystal of over 24 atoms, and those with Pr, Nd or a noble gas.", "properties": {"valence offset": {"bar": "missed, with a mean error in a change of 0.92 eV, against a bar of 0.35 and 1.76 for predicting no change", "least_change_taken_as_resolved": "0.95 eV"}, "conduction offset": {"bar": "missed, with a mean error in a change of 0.70 eV, against a bar of 0.35 and 1.42 for predicting no change", "least_change_taken_as_resolved": "0.95 eV"}}}, "warnings": ["Nothing tests how far the two crystals would react in time, or whether this interface could be grown. Other faces, endings or oxygen contents can give very different values."], "substrate": {"formula": "BN", "space_group": "P6_3/mmc", "lattice_lengths_A": [2.502, 2.502, 6.471], "face": "(0001)", "cells_in_the_ending": 1, "outer_planes_before_relaxing": "BN, BN at 3.2 Å", "on_the_relaxed_bare_face": "each element's outermost atom lies at a depth of 0.0 Å for B and 0.0 Å for N", "hse06_gap_eV": 5.52, "r2scan_rvv10_gap_without_spin_orbit_coupling_eV": 4.72, "spin_orbit_coupling_included": false, "bare_ionisation_energy_eV": 6.58, "bare_electron_affinity_eV": 1.07}, "film": {"formula": "Te", "space_group": "P3_121", "lattice_lengths_A": [4.467, 4.467, 5.95], "face": "(10-10)", "cells_in_the_ending": 1, "outer_planes_before_relaxing": "Te, Te at 1.0 Å, Te at 2.1 Å", "note": "The lattice lengths are the unstrained crystal's, and the bare levels the strained film's.", "hse06_gap_eV": 0.41, "r2scan_rvv10_gap_without_spin_orbit_coupling_eV": 0.34, "spin_orbit_coupling_included": true, "bare_ionisation_energy_eV": 4.67, "bare_electron_affinity_eV": 4.25}, "fit": "3 cells of Te(10-10) on 15 of BN(0001), with [1-21-3] along [1-210], in 81.3 Å² and 234 atoms; the film is strained by +4.0% and −1.9% in the plane and +0.0% along its normal", "values": {"valence_offset_eV": 2.14, "conduction_offset_eV": -2.97, "work_of_separation_J_per_m2": 0.25, "shortest_distance_across_A": 3.45, "interface_dipole_eV": 0.22, "alignment": "straddling (type I), with the lower conduction edge in Te and the higher valence edge in Te"}, "standard_errors": {}, "definitions": {"valence_offset_eV": "The film's valence edge less the substrate's.", "conduction_offset_eV": "The film's conduction edge less the substrate's.", "work_of_separation_J_per_m2": "The energy to part the interface into two relaxed slabs, with the film still strained.", "shortest_distance_across_A": "The shortest distance between an atom of the substrate and one of the film.", "interface_dipole_eV": "How far joining raises the film's levels against the substrate's, from where a common vacuum level puts them."}, "search": ["the learned potential PET-MAD, with D3's dispersion, relaxed 32 placings, and has a work of separation of 0.27 J/m² for this one", "BN ends, before relaxing and in one cell of its face, in BN, BN at 3.2 Å", "Te ends, before relaxing and in one cell of its face, in Te, Te at 1.0 Å, Te at 2.1 Å", "Te is chiral, and the search may have laid it in either hand"], "other_endings": [], "bonding": "shortest distance across 3.45 Å (Te–B, the film's atom first); contacts within 1.17 times their covalent radii and 0.7 Å of both atoms' shortest: none", "structure": {"cell_A": [[-3.753, -6.501, 0.0], [8.758, -6.501, 0.0], [0.0, 0.0, 56.0]], "symbols": "B N B N B N B N B N B N B N B N B N B N B N B N B N B N B N B N B N B N B N B N B N B N B N B N B N B N B N B N B N B N B N B N B N B N B N B N B N B N B N B N B N B N B N B N B N B N B N B N B N B N B N B N B N B N B N B N B N B N B N B N B N B N B N B N B N B N B N B N B N B N B N B N B N B N B N B N B N B N B N B N B N B N B N B N B N B N B N B N B N B N Te Te Te Te Te Te Te Te Te Te Te Te Te Te Te Te Te Te Te Te Te Te Te Te Te Te Te Te Te Te Te Te Te Te Te Te Te Te Te Te Te Te Te Te Te Te Te Te Te Te Te Te Te Te", "substrate_atoms": 180, "positions_from_the_learned_potential_A": [[0.02, -7.22, 7.36], [1.27, -7.95, 7.36], [1.24, -7.96, 10.68], [-0.01, -7.23, 10.68], [-0.0, -7.22, 14.05], [1.25, -7.95, 14.05], [1.25, -7.95, 17.29], [-0.0, -7.22, 17.29], [0.01, -7.21, 20.65], [1.26, -7.94, 20.65], [1.25, -7.92, 24.02], [0.0, -7.2, 24.01], [-1.23, -5.06, 7.36], [0.02, -5.78, 7.36], [-0.01, -5.79, 10.68], [-1.26, -5.07, 10.68], [-1.25, -5.06, 14.05], [-0.0, -5.78, 14.05], [-0.0, -5.78, 17.29], [-1.25, -5.06, 17.29], [-1.24, -5.05, 20.65], [0.01, -5.77, 20.65], [0.0, -5.75, 24.01], [-1.25, -5.03, 23.99], [6.27, -9.39, 7.36], [-1.23, -3.61, 7.36], [-1.26, -3.62, 10.68], [6.25, -9.4, 10.68], [6.26, -9.39, 14.05], [-1.25, -3.61, 14.05], [-1.25, -3.61, 17.29], [6.26, -9.39, 17.29], [6.27, -9.38, 20.65], [-1.24, -3.6, 20.65], [-1.25, -3.59, 24.0], [6.26, -9.37, 23.98], [3.77, -9.39, 7.36], [5.02, -10.11, 7.36], [5.0, -10.12, 10.68], [3.74, -9.4, 10.68], [3.75, -9.39, 14.05], [5.0, -10.11, 14.05], [5.0, -10.11, 17.29], [3.75, -9.39, 17.29], [3.76, -9.38, 20.64], [5.01, -10.1, 20.64], [5.01, -10.09, 23.98], [3.76, -9.37, 23.99], [2.52, -7.22, 7.36], [3.77, -7.95, 7.36], [3.74, -7.96, 10.68], [2.49, -7.23, 10.68], [2.5, -7.22, 14.05], [3.75, -7.95, 14.05], [3.75, -7.95, 17.29], [2.5, -7.22, 17.29], [2.51, -7.21, 20.65], [3.76, -7.94, 20.64], [3.76, -7.92, 23.98], [2.5, -7.2, 24.01], [1.27, -5.06, 7.36], [2.52, -5.78, 7.36], [2.49, -5.79, 10.68], [1.24, -5.07, 10.68], [1.25, -5.06, 14.05], [2.5, -5.78, 14.05], [2.5, -5.78, 17.29], [1.25, -5.06, 17.29], [1.26, -5.05, 20.65], [2.51, -5.77, 20.64], [2.51, -5.76, 24.0], [1.25, -5.03, 24.02], [0.02, -2.89, 7.36], [1.27, -3.61, 7.36], [1.24, -3.62, 10.68], [-0.01, -2.9, 10.68], [-0.0, -2.89, 14.05], [1.25, -3.61, 14.05], [1.25, -3.61, 17.29], [-0.0, -2.89, 17.29], [0.01, -2.88, 20.65], [1.26, -3.6, 20.65], [1.25, -3.59, 24.0], [0.0, -2.87, 24.01], [7.52, -7.22, 7.36], [0.02, -1.44, 7.36], [-0.01, -1.45, 10.68], [7.5, -7.23, 10.68], [7.51, -7.22, 14.05], [-0.0, -1.44, 14.05], [-0.0, -1.44, 17.29], [7.51, -7.22, 17.29], [7.52, -7.21, 20.65], [0.01, -1.43, 20.64], [0.0, -1.42, 23.99], [7.51, -7.2, 24.0], [5.02, -7.22, 7.36], [6.27, -7.95, 7.36], [6.25, -7.96, 10.68], [4.99, -7.23, 10.68], [5.0, -7.22, 14.05], [6.26, -7.95, 14.05], [6.26, -7.95, 17.29], [5.0, -7.22, 17.29], [5.01, -7.21, 20.64], [6.27, -7.94, 20.64], [6.26, -7.92, 23.98], [5.01, -7.2, 23.97], [3.77, -5.06, 7.36], [5.02, -5.78, 7.36], [5.0, -5.79, 10.68], [3.74, -5.07, 10.68], [3.75, -5.06, 14.05], [5.0, -5.78, 14.05], [5.0, -5.78, 17.29], [3.75, -5.06, 17.29], [3.76, -5.05, 20.65], [5.01, -5.77, 20.64], [5.01, -5.76, 23.99], [3.76, -5.03, 23.97], [2.52, -2.89, 7.36], [3.77, -3.61, 7.36], [3.74, -3.62, 10.68], [2.49, -2.9, 10.68], [2.5, -2.89, 14.05], [3.75, -3.61, 14.05], [3.75, -3.61, 17.29], [2.5, -2.89, 17.29], [2.51, -2.88, 20.65], [3.76, -3.6, 20.64], [3.76, -3.59, 23.97], [2.5, -2.87, 23.96], [-2.49, -7.22, 7.36], [-1.23, -7.95, 7.36], [-1.26, -7.96, 10.68], [-2.51, -7.23, 10.68], [-2.5, -7.22, 14.05], [-1.25, -7.95, 14.05], [-1.25, -7.95, 17.29], [-2.5, -7.22, 17.29], [-2.49, -7.21, 20.65], [-1.24, -7.94, 20.64], [-1.25, -7.92, 23.98], [-2.5, -7.2, 23.96], [5.02, -11.56, 7.36], [-2.49, -5.78, 7.36], [-2.51, -5.79, 10.68], [4.99, -11.57, 10.68], [5.0, -11.56, 14.05], [-2.5, -5.78, 14.05], [-2.5, -5.78, 17.29], [5.0, -11.56, 17.29], [5.01, -11.55, 20.65], [-2.49, -5.77, 20.64], [-2.5, -5.76, 23.97], [5.01, -11.53, 23.98], [6.27, -5.06, 7.36], [7.52, -5.78, 7.36], [7.5, -5.79, 10.68], [6.25, -5.07, 10.68], [6.26, -5.06, 14.05], [7.51, -5.78, 14.05], [7.51, -5.78, 17.29], [6.26, -5.06, 17.29], [6.27, -5.05, 20.65], [7.52, -5.77, 20.65], [7.51, -5.76, 24.0], [6.26, -5.03, 24.01], [1.27, -9.39, 7.36], [2.52, -10.11, 7.36], [2.49, -10.12, 10.68], [1.24, -9.4, 10.68], [1.25, -9.39, 14.05], [2.5, -10.11, 14.05], [2.5, -10.11, 17.29], [1.25, -9.39, 17.29], [1.26, -9.38, 20.65], [2.51, -10.1, 20.64], [2.51, -10.09, 24.0], [1.25, -9.37, 24.0], [4.15, -11.43, 48.64], [5.44, -4.08, 47.72], [4.3, -6.44, 46.61], [3.32, -9.29, 44.76], [6.28, -6.13, 43.75], [3.47, -4.19, 42.73], [4.17, -11.42, 40.92], [1.7, -10.46, 39.88], [4.3, -6.36, 38.86], [3.33, -9.26, 37.05], [6.28, -6.13, 36.01], [3.47, -4.19, 34.99], [4.17, -11.42, 33.18], [1.7, -10.46, 32.14], [4.31, -6.34, 31.13], [3.31, -9.22, 29.34], [6.31, -6.08, 28.18], [3.42, -4.09, 27.34], [0.81, -2.77, 48.64], [7.11, -8.41, 47.72], [5.97, -10.77, 46.61], [-0.02, -0.62, 44.76], [-0.81, -3.96, 43.75], [5.14, -8.52, 42.73], [0.83, -2.76, 40.92], [7.12, -8.29, 39.88], [5.97, -10.69, 38.86], [-0.01, -0.59, 37.05], [-0.81, -3.96, 36.01], [5.14, -8.52, 34.99], [0.83, -2.76, 33.18], [7.12, -8.29, 32.14], [5.97, -10.67, 31.13], [-0.01, -0.55, 29.33], [-0.77, -3.92, 28.17], [5.08, -8.41, 27.34], [2.48, -7.1, 48.64], [0.02, -6.25, 47.72], [2.64, -2.1, 46.61], [1.65, -4.95, 44.76], [0.86, -8.29, 43.75], [-1.95, -6.36, 42.73], [2.5, -7.09, 40.92], [0.03, -6.13, 39.88], [2.64, -2.02, 38.86], [1.66, -4.92, 37.05], [0.86, -8.29, 36.01], [-1.95, -6.36, 34.99], [2.5, -7.09, 33.18], [0.03, -6.13, 32.14], [2.64, -2.01, 31.13], [1.65, -4.89, 29.33], [0.89, -8.25, 28.19], [-2.02, -6.23, 27.31]], "relaxed_positions_A": [[0.02, -7.22, 7.36], [1.27, -7.95, 7.36], [1.24, -7.96, 10.68], [-0.01, -7.23, 10.68], [0.0, -7.22, 14.05], [1.25, -7.95, 14.05], [1.25, -7.95, 17.29], [0.0, -7.22, 17.29], [0.01, -7.21, 20.62], [1.26, -7.93, 20.62], [1.26, -7.93, 23.95], [0.01, -7.2, 23.95], [-1.23, -5.06, 7.36], [0.02, -5.78, 7.36], [-0.01, -5.79, 10.68], [-1.26, -5.07, 10.68], [-1.25, -5.06, 14.05], [0.0, -5.78, 14.05], [0.0, -5.78, 17.29], [-1.25, -5.06, 17.29], [-1.24, -5.04, 20.62], [0.01, -5.77, 20.62], [0.01, -5.76, 23.95], [-1.25, -5.04, 23.94], [6.27, -9.39, 7.36], [-1.23, -3.61, 7.36], [-1.26, -3.62, 10.68], [6.25, -9.4, 10.68], [6.26, -9.39, 14.05], [-1.25, -3.61, 14.05], [-1.25, -3.61, 17.29], [6.26, -9.39, 17.29], [6.26, -9.38, 20.62], [-1.24, -3.6, 20.62], [-1.24, -3.59, 23.95], [6.26, -9.37, 23.94], [3.77, -9.39, 7.36], [5.02, -10.11, 7.36], [5.0, -10.12, 10.68], [3.74, -9.4, 10.68], [3.75, -9.39, 14.05], [5.0, -10.11, 14.05], [5.0, -10.11, 17.29], [3.75, -9.39, 17.29], [3.76, -9.38, 20.62], [5.01, -10.1, 20.62], [5.01, -10.09, 23.94], [3.76, -9.37, 23.94], [2.52, -7.22, 7.36], [3.77, -7.95, 7.36], [3.74, -7.96, 10.68], [2.49, -7.23, 10.68], [2.5, -7.22, 14.05], [3.75, -7.95, 14.05], [3.75, -7.95, 17.29], [2.5, -7.22, 17.29], [2.51, -7.21, 20.62], [3.76, -7.93, 20.62], [3.76, -7.92, 23.94], [2.51, -7.2, 23.95], [1.27, -5.06, 7.36], [2.52, -5.78, 7.36], [2.49, -5.79, 10.68], [1.24, -5.07, 10.68], [1.25, -5.06, 14.05], [2.5, -5.78, 14.05], [2.5, -5.78, 17.29], [1.25, -5.06, 17.29], [1.26, -5.04, 20.62], [2.51, -5.77, 20.62], [2.51, -5.76, 23.93], [1.26, -5.04, 23.95], [0.02, -2.89, 7.36], [1.27, -3.61, 7.36], [1.24, -3.62, 10.68], [-0.01, -2.9, 10.68], [0.0, -2.89, 14.05], [1.25, -3.61, 14.05], [1.25, -3.61, 17.29], [0.0, -2.89, 17.29], [0.01, -2.88, 20.62], [1.26, -3.6, 20.62], [1.26, -3.59, 23.93], [0.01, -2.87, 23.94], [7.52, -7.22, 7.36], [0.02, -1.44, 7.36], [-0.01, -1.45, 10.68], [7.5, -7.23, 10.68], [7.51, -7.22, 14.05], [0.0, -1.44, 14.05], [0.0, -1.44, 17.29], [7.51, -7.22, 17.29], [7.51, -7.21, 20.62], [0.01, -1.43, 20.62], [0.01, -1.42, 23.93], [7.51, -7.2, 23.94], [5.02, -7.22, 7.36], [6.27, -7.95, 7.36], [6.25, -7.96, 10.68], [4.99, -7.23, 10.68], [5.0, -7.22, 14.05], [6.26, -7.95, 14.05], [6.26, -7.95, 17.29], [5.0, -7.22, 17.29], [5.01, -7.21, 20.62], [6.26, -7.93, 20.62], [6.26, -7.92, 23.93], [5.01, -7.2, 23.92], [3.77, -5.06, 7.36], [5.02, -5.78, 7.36], [5.0, -5.79, 10.68], [3.74, -5.07, 10.68], [3.75, -5.06, 14.05], [5.0, -5.78, 14.05], [5.0, -5.78, 17.29], [3.75, -5.06, 17.29], [3.76, -5.04, 20.62], [5.01, -5.77, 20.62], [5.01, -5.76, 23.92], [3.76, -5.04, 23.91], [2.52, -2.89, 7.36], [3.77, -3.61, 7.36], [3.74, -3.62, 10.68], [2.49, -2.9, 10.68], [2.5, -2.89, 14.05], [3.75, -3.61, 14.05], [3.75, -3.61, 17.29], [2.5, -2.89, 17.29], [2.51, -2.88, 20.62], [3.76, -3.6, 20.62], [3.76, -3.59, 23.92], [2.51, -2.87, 23.9], [-2.49, -7.22, 7.36], [-1.23, -7.95, 7.36], [-1.26, -7.96, 10.68], [-2.51, -7.23, 10.68], [-2.5, -7.22, 14.05], [-1.25, -7.95, 14.05], [-1.25, -7.95, 17.29], [-2.5, -7.22, 17.29], [-2.49, -7.21, 20.62], [-1.24, -7.93, 20.62], [-1.25, -7.93, 23.92], [-2.5, -7.2, 23.92], [5.02, -11.56, 7.36], [-2.49, -5.78, 7.36], [-2.51, -5.79, 10.68], [4.99, -11.57, 10.68], [5.0, -11.56, 14.05], [-2.5, -5.78, 14.05], [-2.5, -5.78, 17.29], [5.0, -11.56, 17.29], [5.01, -11.55, 20.62], [-2.49, -5.77, 20.62], [-2.5, -5.76, 23.93], [5.01, -11.54, 23.94], [6.27, -5.06, 7.36], [7.52, -5.78, 7.36], [7.5, -5.79, 10.68], [6.25, -5.07, 10.68], [6.26, -5.06, 14.05], [7.51, -5.78, 14.05], [7.51, -5.78, 17.29], [6.26, -5.06, 17.29], [6.26, -5.04, 20.62], [7.52, -5.77, 20.62], [7.51, -5.76, 23.94], [6.26, -5.04, 23.94], [1.27, -9.39, 7.36], [2.52, -10.11, 7.36], [2.49, -10.12, 10.68], [1.24, -9.4, 10.68], [1.25, -9.39, 14.05], [2.5, -10.11, 14.05], [2.5, -10.11, 17.29], [1.25, -9.39, 17.29], [1.26, -9.38, 20.62], [2.51, -10.1, 20.62], [2.51, -10.09, 23.95], [1.26, -9.37, 23.95], [4.13, -11.47, 48.59], [5.42, -4.12, 47.67], [4.29, -6.47, 46.55], [3.3, -9.32, 44.7], [6.27, -6.16, 43.69], [3.46, -4.23, 42.67], [4.15, -11.46, 40.87], [1.68, -10.5, 39.82], [4.29, -6.39, 38.8], [3.32, -9.29, 37.0], [6.27, -6.16, 35.95], [3.46, -4.23, 34.93], [4.15, -11.46, 33.13], [1.68, -10.5, 32.08], [4.29, -6.4, 31.09], [3.32, -9.25, 29.32], [6.3, -6.06, 28.25], [3.43, -4.05, 27.33], [0.79, -2.8, 48.59], [7.09, -8.45, 47.67], [5.96, -10.81, 46.55], [-0.03, -0.66, 44.7], [-0.82, -4.0, 43.69], [5.12, -8.56, 42.67], [0.81, -2.79, 40.87], [7.1, -8.33, 39.82], [5.96, -10.73, 38.8], [-0.02, -0.63, 37.0], [-0.82, -4.0, 35.95], [5.12, -8.56, 34.93], [0.81, -2.79, 33.13], [7.1, -8.33, 32.08], [5.96, -10.73, 31.09], [-0.01, -0.57, 29.31], [-0.79, -3.87, 28.25], [5.08, -8.39, 27.33], [2.46, -7.14, 48.59], [0.0, -6.28, 47.67], [2.62, -2.14, 46.55], [1.64, -4.99, 44.7], [0.85, -8.33, 43.69], [-1.97, -6.39, 42.67], [2.48, -7.13, 40.87], [0.01, -6.16, 39.82], [2.62, -2.06, 38.8], [1.65, -4.96, 37.0], [0.85, -8.33, 35.95], [-1.97, -6.39, 34.93], [2.48, -7.13, 33.13], [0.01, -6.16, 32.08], [2.63, -2.06, 31.09], [1.66, -4.9, 29.31], [0.88, -8.21, 28.25], [-2.01, -6.2, 27.32]], "largest_force_eV_per_A": 0.025}, "run_times": ["structure search with the learned potential PET-MAD and D3 (234 atoms): 885 s on 16 vCPUs (AMD EPYC).", "r²SCAN+rVV10 potentials and edges of a bulk crystal in our DFT code, 2 runs (3 to 4 atoms): 3 to 4 s each on 16 vCPUs (AMD EPYC).", "HSE06 band edges of a bulk crystal in our DFT code, 2 runs (3 to 4 atoms): 4 to 7 s each on 16 vCPUs (AMD EPYC).", "r²SCAN+rVV10 relaxation of a slab in our DFT code, 3 runs (54 to 234 atoms): 61 to 712 s each on 16 vCPUs (Intel Xeon).", "r²SCAN+rVV10 single point of a slab in our DFT code, 3 runs (54 to 234 atoms): 40 to 344 s each on 16 vCPUs (Intel Xeon)."]}